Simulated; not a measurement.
{"property": "energy of slip along a plane", "host": "BeO", "host_structure": "wurtzite", "slip": "slip by 1/3[1 -1 0 0] on (0 0 0 1), in the glide set", "condition": "−2% of biaxial strain", "series": ["The slip by 1/3[1 -1 0 0] on (0 0 0 1), in the glide set in wurtzite BeO, by biaxial strain"], "definition": "It's the generalised stacking-fault energy: the excess over the perfect crystal, for each unit of area, as the crystal above a plane slips on that below. Its highest value is the unstable fault energy, and isn't a dislocation's Peierls barrier. On the straight path the atoms and the cell relax only along the normal. No atom relaxes along the vector, and the plane keeps its smallest cell, so a lower route may exist. Where the plane has unlike gaps between its layers of atoms, the curve is for one of them, which the structure shows. The strain lies in the fault's plane, and the crystal is free along the normal.", "method": "r²SCAN, with plane waves and PAW, in a leaning periodic cell of 20 atoms with no vacuum, and one slip plane in its 22 Å. The learned potential PET-MAD mapped 77 shifts, up to 0.5 Å to either side of the straight path, in the unstrained neutral crystal. It found no route over 4% lower, and r²SCAN's top fell by under 2% when it was shaken and freed sideways. The plane waves faded out smoothly about a cutoff of 540 eV, with Gaussian smearing of 0.05 eV, and energies are taken to zero width. It was relaxed on 10×10×1 k-points, and its energy is on 17×17×1. The DFT code's search for lower electronic states ran on each final structure, and included magnetic ones. HSE06, PBEsol and LDA repeated the highest points and the end as single points on r²SCAN's structures, at 510, 510 and 510 eV. The structures were scaled by 1.000 for PBEsol and 0.990 for LDA, which brings the pure host to that functional's own volume. HSE06 took the coarser mesh, and its energies add r²SCAN's change from that to the finer one. There is no spin–orbit coupling, and no vibration or temperature. Neighbours are listed out to 2.00 Å, or to 1.22 times the nearest one's distance if that is more.", "known_errors": "The energy of slip hasn't been checked against measurements. Cells half as long again moved six curves' tops by 0.3% on average. A search on a wider grid, with about four times the points, found no lower unbroken path for any of 20 curves drawn at random. The effect of strain or of carriers hasn't been checked against measurements.", "geometry_r2SCAN": {"vector_in_the_printed_cells_ang": [0.0, 1.522, 0.0], "its_length_ang": 1.522, "gap_between_the_atomic_planes_ang": 0.55}, "straight_path": {"highest_energy_mJ_per_m2": {"r2SCAN": 2008, "HSE06": 2000, "PBEsol": 1970, "LDA": 2127}, "agreement": "The methods agree on the sign. They span 157, or 8% of their mean size.", "its_share_of_the_vector": 0.5, "steepest_slope_r2SCAN_GPa": 41.84, "curve_r2SCAN": {"share_of_the_vector": [0.1, 0.2, 0.3, 0.4, 0.5, 0.6, 0.7, 0.8, 0.9, 1.0], "energy_mJ_per_m2": [296, 900, 1480, 1869, 2008, 1885, 1510, 942, 347, 54.6], "restoring_stress_GPa": [34.0, 41.57, 32.9, 17.66, 0.52, -16.65, -32.03, -40.84, -33.56, 0.0], "expansion_along_the_normal_ang": [0.02, 0.04, 0.07, 0.09, 0.1, 0.09, 0.07, 0.05, 0.02, 0.0], "gap_on_the_mesh_eV": [8.67, 8.02, 7.46, 7.12, 6.93, 6.9, 7.14, 7.61, 8.23, 8.61], "shortest_distance_across_the_plane_ang": ["O–Be 1.56", "O–Be 1.52", "O–Be 1.50", "O–Be 1.49", "O–Be 1.49", "O–Be 1.49", "O–Be 1.50", "O–Be 1.52", "O–Be 1.56", "O–Be 1.62"]}, "at_the_highest_point_r2SCAN": {"on_the_coarser_mesh_mJ_per_m2": 2008, "nearest_inequivalent_atoms": [{"element": "O", "height_ang": -2.53, "neighbours_ang": "3 Be at 1.622, 1 Be at 1.637", "bader_charge_e": -1.75}, {"element": "Be", "height_ang": -1.97, "neighbours_ang": "3 O at 1.622, 1 O at 1.630", "bader_charge_e": 1.76}, {"element": "O", "height_ang": -0.34, "neighbours_ang": "2 Be at 1.486, 1 Be at 1.630", "bader_charge_e": -1.75}, {"element": "Be", "height_ang": 0.34, "neighbours_ang": "2 O at 1.486, 1 O at 1.623", "bader_charge_e": 1.75}, {"element": "O", "height_ang": 1.97, "neighbours_ang": "4 Be at 1.623", "bader_charge_e": -1.76}, {"element": "Be", "height_ang": 2.53, "neighbours_ang": "3 O at 1.623, 1 O at 1.637", "bader_charge_e": 1.75}], "cell_ang": [[2.637, 0.0, 0.0], [1.319, 2.284, 0.0], [0.0, 0.761, 22.1]], "atoms_ang": ["Be 1.319 0.761 0.307", "O 1.319 0.761 1.945", "Be 2.637 1.522 2.508", "O 2.637 1.522 4.145", "Be 1.319 0.761 4.708", "O 1.319 0.761 6.346", "Be 2.637 1.522 6.905", "O 2.637 1.522 8.535", "Be 1.319 1.522 9.221", "O 1.319 1.522 10.844", "Be 2.637 2.284 11.405", "O 2.637 2.284 13.043", "Be 1.319 1.522 13.606", "O 1.319 1.522 15.243", "Be 2.637 2.284 15.807", "O 2.637 2.284 17.444", "Be 1.319 1.522 18.007", "O 1.319 1.522 19.644", "Be 2.637 2.284 20.207", "O 2.637 2.284 21.845"]}}, "energy_at_the_straight_path's_end_mJ_per_m2": {"r2SCAN": 54.6, "HSE06": 64.0, "PBEsol": 50.3, "LDA": 45.4}, "perfect_crystal_r2SCAN": {"space_group": "P6_3mc (186)", "unstrained_cell_to_which_the_indices_refer": {"a_ang": 2.691, "b_ang": 2.691, "c_ang": 4.371, "alpha": 90.0, "beta": 90.0, "gamma": 120.0}, "bulk_modulus_at_fixed_shape_and_sites_GPa": 225, "unstrained_gap_eV": 8.56, "stress_xx_yy_zz_GPa_tension_positive": [-12.2, -12.2, 0.0], "atoms": [{"element": "Be", "neighbours_ang": "3 O at 1.619, 1 O at 1.650", "bader_charge_e": 1.75}, {"element": "O", "neighbours_ang": "3 Be at 1.619, 1 Be at 1.650", "bader_charge_e": -1.75}]}, "run_times": ["r²SCAN relaxation of the perfect crystal, in the DFT code (4 atoms): 10 s on 8 vCPUs (AMD EPYC).", "a search of paths of slip on the learned potential PET-MAD (12 atoms): 31 s on 16 vCPUs (AMD EPYC).", "r²SCAN single points of the perfect crystal, in the DFT code (20 atoms): 50 s on 8 vCPUs (Intel Xeon).", "r²SCAN relaxations and single points along a slip, in the DFT code, 2 runs (20 atoms): 82 to 301 s each on 16 vCPUs (Intel Xeon 6975P-C).", "HSE06 single points on r²SCAN's structures, in the DFT code (20 atoms): 130 s on 16 vCPUs (Intel Xeon).", "PBEsol search for the perfect crystal's volume, in the DFT code (4 atoms): 4 s on 8 vCPUs (AMD EPYC).", "PBEsol single points on r²SCAN's structures, in the DFT code (20 atoms): 26 s on 16 vCPUs (AMD EPYC 9755).", "LDA search for the perfect crystal's volume, in the DFT code (4 atoms): 4 s on 8 vCPUs (AMD EPYC).", "LDA single points on r²SCAN's structures, in the DFT code (20 atoms): 24 s on 16 vCPUs (AMD EPYC 9755)."]}